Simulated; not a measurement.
{"formula": "BaTeF", "space_group": "C2/m", "property": "phonon spectrum", "method": {"name": "harmonic phonons by finite displacements in r²SCAN+rVV10", "program": "The DFT code for the forces and phonopy 4.13 for the interpolation, with our own scripts for the force constants and sums", "known_error": "In our tests of r²SCAN on insulators without moments, the highest optical frequency at Γ, without any longitudinal shift, was typically 1.3% from the measured one (91 crystals) and the entropy at 298 K 1.2% (62), with nine in ten within about 6 and 4%, but one soft polar mode was 30% too low."}, "notes": ["The force constants are from frozen waves at 6 distinct wavevectors, on a superlattice that is at least 9 Å across.", "The LO–TO splitting is from Born charges and ε∞ found by perturbation theory with r²SCAN.", "The optical frequencies at Γ are without the shift of the longitudinal modes.", "On a superlattice under 10 Å across the displacements may be off by 5% or more, since it has few of the long waves on which they rest.", "The sums over the modes are given whether or not the crystal survives to each temperature, and leave out anharmonicity and thermal expansion.", "An instability between the calculated wavevectors could be missed, as could a weak one to a uniform strain.", "The Debye temperature is that of a Debye spectrum with the same mean frequency, and can lie far from the usual one, which rests on the sound waves.", "The dispersion's lines are in the reciprocal axes of the conventional cell, and run from Γ up to the wave that doubles the primitive cell. A point with * is interpolated, which is least sure for the lowest branches, and can make a real mode imaginary. At ζ = 0 the longitudinal modes have their shift for that direction. On a superlattice under 10 Å across, a low mode with * can be off by half or more, as one was in our test of HfVGe.", "Wavevectors q are in the reciprocal axes of the conventional cell.", "The values leave out spin–orbit coupling.", "The remaining notes are on the crystal's structure and ground state.", "The gap in r²SCAN+rVV10 is typically 20 to 30% too narrow, by our tests."], "values": {"has_imaginary_modes": false, "highest_frequency_cm-1": 303, "optical_frequencies_at_gamma_cm-1": [58, 69, 73, 89, 94, 102, 109, 109, 181, 188, 194, 206, 216, 218, 230], "highest_longitudinal_frequency_at_gamma_cm-1": 302, "frequencies_at_zone_boundary_cm-1": {"q = (1, 0, 0)": [35, 58, 66, 69, 72, 73, 76, 97, 105, 128, 136, 172, 176, 195, 200, 204, 248, 258], "q = (0, 0, 1/2)": [37, 37, 45, 49, 60, 61, 96, 98, 104, 105, 110, 182, 189, 191, 206, 215, 217, 303], "q = (1/2, 1/2, 0)": [46, 51, 60, 68, 79, 80, 83, 84, 86, 124, 124, 191, 195, 197, 207, 209, 224, 235], "q = (1/2, 1/2, 1/2)": [47, 51, 58, 68, 69, 80, 82, 83, 92, 120, 135, 190, 191, 199, 204, 212, 230, 231], "q = (1, 0, 1/2)": [48, 59, 63, 64, 70, 78, 78, 95, 106, 130, 138, 172, 173, 196, 199, 205, 246, 252]}, "dispersion_cm-1": {"(ζ, 0, 0)": {"ζ = 0": [0, 0, 0, 58, 70, 73, 89, 102, 102, 109, 109, 181, 194, 206, 216, 218, 229, 242], "ζ = 1/4*": [23, 24, 47, 59, 61, 81, 89, 92, 104, 111, 113, 176, 194, 204, 214, 217, 229, 239], "ζ = 1/2*": [37, 46, 55, 66, 72, 78, 84, 94, 104, 115, 123, 169, 189, 201, 209, 212, 232, 243], "ζ = 3/4*": [37, 57, 65, 69, 70, 70, 78, 101, 102, 126, 132, 170, 180, 197, 203, 205, 245, 250], "ζ = 1": [35, 58, 66, 69, 72, 73, 76, 97, 105, 128, 136, 172, 176, 195, 200, 204, 248, 258]}, "(0, ζ, 0)": {"ζ = 0": [0, 0, 0, 58, 69, 73, 94, 95, 102, 109, 109, 188, 194, 206, 216, 218, 230, 240], "ζ = 1/4*": [21, 25, 47, 55, 71, 74, 89, 96, 105, 106, 111, 185, 194, 206, 210, 218, 228, 244], "ζ = 1/2*": [41, 46, 58, 64, 70, 79, 84, 98, 102, 111, 119, 181, 194, 195, 205, 211, 235, 250], "ζ = 3/4*": [50, 54, 61, 62, 68, 72, 89, 96, 106, 123, 129, 177, 179, 194, 203, 205, 244, 255], "ζ = 1": [35, 58, 66, 69, 72, 73, 76, 97, 105, 128, 136, 172, 176, 195, 200, 204, 248, 258]}, "(0, 0, ζ)": {"ζ = 0": [0, 0, 0, 58, 73, 86, 89, 98, 102, 109, 109, 181, 190, 194, 206, 216, 218, 302], "ζ = 1/8*": [11, 11, 15, 57, 71, 84, 89, 98, 102, 109, 109, 181, 190, 193, 206, 216, 218, 303], "ζ = 1/4*": [22, 22, 30, 54, 66, 79, 91, 97, 103, 108, 110, 182, 191, 191, 206, 215, 217, 303], "ζ = 3/8*": [31, 32, 43, 49, 60, 70, 94, 97, 104, 106, 110, 182, 190, 191, 206, 215, 217, 303], "ζ = 1/2": [37, 37, 45, 49, 60, 61, 96, 98, 104, 105, 110, 182, 189, 191, 206, 215, 217, 303]}}, "density_of_states": {"bin_width_cm-1": 20, "percent_of_modes": [0, 3, 13, 17, 13, 9, 6, 0, 3, 11, 14, 6, 5, 0, 0, 0]}, "mean_frequency_cm-1": 130, "mean_frequency_by_element_cm-1": {"Ba": 93, "Te": 93, "F": 204}, "debye_temperature_of_the_mean_frequency_K": 249, "widest_gap_cm-1": 31, "branch_groups": [{"branches": 11, "range_cm-1": [0, 138], "kinetic_energy_percent": {"Ba": 52, "Te": 45}}, {"branches": 7, "range_cm-1": [169, 303], "kinetic_energy_percent": {"F": 82, "Te": 15}}], "zero_point_energy_meV_per_atom": 24.1, "vibrational_free_energy_meV_per_atom": {"50 K": 23, "100 K": 17, "200 K": -9, "298 K": -47, "600 K": -205, "1000 K": -475}, "vibrational_entropy_J_per_K_mol_atoms": {"50 K": 7.0, "100 K": 17.2, "200 K": 31.7, "298 K": 41.1, "600 K": 58.2, "1000 K": 70.8}, "isochoric_heat_capacity_J_per_K_mol_atoms": {"50 K": 11.0, "100 K": 18.4, "200 K": 22.8, "298 K": 23.9, "600 K": 24.7, "1000 K": 24.9}, "isochoric_specific_heat_at_298_K_J_per_g_K": 0.253, "mean_on_site_force_constant_N_per_m": {"Ba": 81, "Te": 87, "F": 48}, "rms_displacement_along_one_axis_at_298_K_Å": {"Ba": 0.109, "Te": 0.12, "F": 0.124}, "rms_displacement_along_one_axis_at_0_K_Å": {"Ba": 0.04, "Te": 0.043, "F": 0.069}, "rms_displacement_by_axis_at_298_K_Å": {"Ba": {"a": 0.099, "b": 0.101, "c": 0.126}, "Te": {"a": 0.114, "b": 0.128, "c": 0.122}, "F": {"a": 0.12, "b": 0.122, "c": 0.129}}}, "structure": {"cell": {"a": 6.552, "b": 6.622, "c": 7.82, "beta": 102.62}, "sites": [["Ba", "4i", 0.2177, 0, 0.8233], ["Te", "4i", 0.332, 0, 0.3616], ["F", "4g", 0, 0.2354, 0]], "relaxed_in": "r²SCAN+rVV10", "starting_structure": "a guess, made by putting other elements into another crystal's structure, and relaxing or resizing it with learned potentials"}, "ground_state": {"method": "r²SCAN+rVV10", "program": "dft", "energy_above_hull_meV_per_atom": 30, "magnetic_order": "none"}, "notes_on_the_results": {"notes": ["The zone's boundary is listed only where a wave doubles the cell. The softest mode there has 71% of its kinetic energy on Te and 28% on Ba, and moves the atoms mostly along b. Te moves furthest."]}, "run_times": {"this_property": ["r²SCAN+rVV10 single point, 13 runs (6 atoms, 192 k-points): 17 to 45 s each on 4 vCPUs, summing to 5.5 min.", "r²SCAN+rVV10 single point, 36 runs (12 atoms, 96 k-points): 8 to 23 s each on 16 vCPUs, summing to 7.6 min.", "r²SCAN DFPT permittivity and Born charges with their ground state (6 atoms, 96 k-points, further k-points of its own for the field's response): 16 s on 16 vCPUs (AMD EPYC).", "phonopy, phonon spectrum and thermal properties from given force constants (6 atoms): 2 s on 4 vCPUs (AMD EPYC).", "phonopy, phonon density of states from given force constants (6 atoms): 2 s on 4 vCPUs (AMD EPYC).", "phonopy, phonon dispersion from given force constants (6 atoms): 1 s on 4 vCPUs (AMD EPYC).", "Together these used 2.5 vCPU-hours."]}}